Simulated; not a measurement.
{"what": "One Ar atom of 25 eV hits Si₀.₅Ge₀.₅(100)-(2×1), with one Cl on each dimer atom, along the normal, as an ion from a plasma would", "aimed_at": "point 1 of an evenly scattered sequence", "series": "Other records change one of the energy, the projectile, the angle, the aim and the surface.", "method": "Born–Oppenheimer dynamics on r²SCAN forces from plane-wave PAW DFT in VASP, at a cutoff of 400 eV, with the PAW files Si_GW, Ge_d, H_GW, Cl_h and Ar_GW, the Γ point, Gaussian smearing of 0.08 eV and no dipole correction. Our script moved the atoms by velocity Verlet, with a varying time step. The slab was relaxed in r²SCAN, to forces of 0.04 eV/Å, and starts at rest, with no thermal or zero-point motion. The Ar arrives as a neutral atom with 25 eV far from the surface, and stands for an ion that has been neutralised on its way in. The atoms at the slab's back are on weak springs, with friction and a mass of at least 16 daltons, so that they take up the shock as a deep solid would. Atoms over 6.3 Å to the side of the first contact have a weaker friction, which takes up what would have spread sideways, unless the projectile has touched them or they're off their sites. Spin-polarised states are tried as atoms come loose. They're also tried every 70 steps while a bond is broken. If a trial's state is lower, and the atom or group that gains the moment is loose, that gets the difference back as motion, having been pulled back by too high a state. Otherwise the difference is lost. Whatever comes clear of the slab is taken out of the cell, and its energy is corrected for the rest of its way by calculating it and the slab apart. The run ends 60 fs after the last atom had 1 eV or was on its way out, or at a limit of time or steps. It goes on for up to 510 fs after the hardest collision while a halogen, or a projectile heavier than He, is driven in and most of the energy is potential, since it may then rebound. If a bond has changed, an atom other than H is over 2 Å from its place, or the slab has gained or lost an atom, it's then relaxed with its back held, which is a sudden quench.", "surface": "The slab was cut from the bulk crystal, with 7 atomic layers and an H-capped back. The lowest 2 layers and their H are held. The alloy is one random arrangement, with each layer half Ge and every dimer Si–Ge, whereas Ge gathers at a real face. For this impact it was repeated sideways, to 2 times the area. The cell is Ge₅₆Si₅₆Cl₁₆H₃₂, over 245 Å², and 11.2 Å thick. Here only 64 atoms count as its back, and the rest are free.", "known_errors": "This is one trajectory, and no yield or mean. The first collision changes smoothly with the aim and the energy, but what leaves and what damage stays can change wholly with a shift of a few tenths of an Å, as a real surface's vibrations would bring. The surface is undamaged, where one under a plasma is soon disordered. The electrons stay in their ground state, so an ion's neutralisation energy and any heating of the electrons are left out. Along the part of its path that lies no more than 1 Å outside the slab, Lindhard and Scharff's formula puts the projectile's loss to them at 0.3 eV (1% of its energy), which is only a rough guide for so slow an atom. The usual cells' sizes and frictions were tested with the learned potential NEP89 and a ZBL repulsion, on 780 impacts of Ar at 25 to 75 eV on 13 surfaces, against cells of about 800 to 1,500 atoms, which for the amorphous ones were wider but no deeper. The projectile's fate was the same in 97%, and the energy that it kept differed by a mean 0.4% of the impact's. Where either cell lost an atom off its top, both lost as many in about 70%. The counts of broken bonds differed by 28% of their mean. This sort of impact hasn't been checked against measurements.", "depths": "Depths count down from the host's top, which is the highest atom of its own elements in the slab at rest, outside any loose molecule, and are negative above that. Bonds are judged by distance.", "first_atoms_near_the_line_of_flight_in_r²SCAN": [{"atom": "Cl", "depth_Å": -2.04, "off_the_line_by_Å": 0.53, "bonded_to": "1 Ge", "its_shortest_bond_Å": 2.17, "Bader_charge_e": -0.52}, {"atom": "Ge", "depth_Å": 0.01, "off_the_line_by_Å": 1.22, "bonded_to": "2 Ge, 1 Si and 1 Cl", "its_shortest_bond_Å": 2.17, "Bader_charge_e": 0.43}, {"atom": "Ge", "depth_Å": 1.21, "off_the_line_by_Å": 1.98, "bonded_to": "3 Ge and 1 Si", "its_shortest_bond_Å": 2.38, "Bader_charge_e": -0.12}, {"atom": "Si", "depth_Å": 3.93, "off_the_line_by_Å": 1.53, "bonded_to": "3 Ge and 1 Si", "its_shortest_bond_Å": 2.37, "Bader_charge_e": 0.27}], "outcome_in_r²SCAN": "The Ar is reflected, and keeps 3.65 eV (14.6% of its energy). Nothing else leaves within 344 fs. Once relaxed, atoms of the slab that have moved by over 1 Å: 1 Ge and 2 Cl (the deepest began level with the host's top). The furthest move is 5.56 Å. Bonds between its remaining atoms that are broken: 2 Ge–Ge, 1 Ge–Si and 1 Ge–Cl. New ones: 5 Ge–Ge, 3 Ge–Si and 1 Si–Cl (2.05 to 2.88 Å).", "the_trajectory_in_r²SCAN": {"fs": 344, "steps": 133, "the_projectile's_greatest_depth_Å": -2.91, "its_closest_approaches_Å": {"Cl": 1.61}, "falls_to_a_lower_electronic_state": ["0.15 eV at 158 fs"], "what_came_clear": [{"what": "Ar", "through": "the top", "clear_after_fs": 176, "kinetic_energy_far_away_eV": 3.65, "degrees_from_the_normal": 48, "turned_by_degrees": 132, "cost_of_the_rest_of_its_way_when_taken_out_eV": 0.01}], "greatest_kinetic_energy_of_one_of_the_slab's_atoms_eV": {"Si": {"in_the_trajectory": 3.48, "from_a_head-on_collision_of_two_free_atoms": 24.24}, "Ge": {"in_the_trajectory": 14.75, "from_a_head-on_collision_of_two_free_atoms": 22.89}, "Cl": {"in_the_trajectory": 8.53, "from_a_head-on_collision_of_two_free_atoms": 24.91}}, "where_the_energy_is_at_the_end_eV": {"the_motion_of_all_that_left": 3.65, "the_motion_of_all_that_stayed": 5.6, "potential_energy": 12.01, "taken_up_by_friction": 3.85, "lost_in_changes_of_electronic_state": 0.15, "lost_by_the_total's_error": -0.26}, "some_steps": {"columns": ["fs", "the projectile's depth, Å", "its kinetic energy, eV", "its nearest atom, Å", "the slab's kinetic energy, eV", "the potential energy, eV"], "rows": [[1.2, -5.66, 25.01, "Cl 3.66", 0.0, -0.01], [7.1, -5.01, 24.93, "Cl 3.02", 0.0, 0.07], [13.0, -4.36, 24.0, "Cl 2.39", 0.01, 0.98], [19.3, -3.72, 18.32, "Cl 1.82", 0.5, 6.17], [25.7, -3.23, 6.99, "Cl 1.61", 5.46, 12.62], [29.6, -3.07, 4.09, "Cl 1.77", 9.13, 11.67], [43.2, -2.91, 5.38, "Cl 2.41", 16.43, 3.2], [55.9, -2.92, 5.06, "Cl 2.36", 15.01, 5.04], [87.9, -3.43, 3.46, "Cl 2.78", 10.1, 11.55], [118.9, -4.25, 3.59, "Cl 3.18", 8.2, 13.29], [133.9, -4.66, 3.61, "Cl 3.28", 6.48, 14.84], [163.9, -5.5, 3.65, "Cl 3.80", 4.93, 15.3], [205.9, null, null, null, 6.49, 12.95], [331.9, null, null, null, 5.65, 12.13]]}}, "the_hardest_collision": {"about": "The step with the greatest force on the projectile, before anything had left. Its potential energy counts from the slab at rest and the projectile far away, and is a single point in each method on r²SCAN's structures. ", "fs": 25.7, "depth_Å": -3.23, "nearest_atom": "Cl", "distance_Å": 1.61, "r²SCAN_force_eV_per_Å": 33.5, "the_projectile's_kinetic_energy_eV": 6.99, "potential_energy_eV": {"r²SCAN": 12.61, "r²SCAN+rVV10": 12.51, "PBEsol": 11.86, "RPBE": 12.77}, "the_methods'_spread": "0.91 eV, which is 4% of the impact's energy"}, "afterwards": {"about": "The slab was relaxed in r²SCAN to forces of 0.05 eV/Å, which can leave a few tenths of an eV of strain. The lasting energy is that of this slab, and of each atom or group that was taken out, relaxed and at rest, over the untouched slab's and the free projectile's. The other methods' are single points on r²SCAN's structures. One k-point couples the damage to its periodic images, so each method's value includes +0.09 eV, by which a shifted 2×2 mesh changes r²SCAN's on the same structures.", "lasting_energy_eV (negative is downhill)": {"r²SCAN": 4.85, "r²SCAN+rVV10": 4.74, "PBEsol": 3.9, "RPBE": 4.39}, "methods_on_its_sign": "they agree", "starting_places_with_no_like_atom_within_1_Å": "1 Ge and 2 Cl", "the_furthest_moves_of_over_1_Å": ["Ge from -0.79 0.93 -0.01 to -3.02 0.42 -5.08", "Cl from -0.28 0.45 2.04 to -1.70 2.01 1.35", "Cl from -3.00 3.23 1.90 to -4.03 4.34 1.33"]}, "starting_structure": {"about": "36 atoms at and beneath the first contact, relaxed in r²SCAN. All places are in Cartesian Å, with x and y from the aim, and z from the host's top. The line of flight crosses x = y = 0 at z = 4.03.", "cell": [[11.067, 11.067, 0.0], [-11.067, 11.067, 0.0], [0.0, 0.0, 25.2]], "r²SCAN_gap_on_these_k-points_eV": 1.31, "atoms": ["Cl -0.28 0.45 2.04", "Cl 5.23 0.29 2.00", "Cl -5.83 0.29 2.00", "Cl -0.29 -5.15 1.97", "Cl 2.46 3.15 1.93", "Cl -3.05 -2.46 1.90", "Cl -3.00 3.23 1.90", "Cl 2.50 -2.33 1.85", "Si 2.00 3.64 0.00", "Ge -0.79 0.93 -0.01", "Si -2.51 2.70 -0.02", "Si -3.53 -1.95 -0.02", "Ge -5.28 -0.21 -0.04", "Ge 5.79 -0.21 -0.04", "Ge 0.26 5.39 -0.06", "Ge 0.26 -5.68 -0.06", "Si 2.99 -2.85 -0.07", "Ge -1.72 -0.98 -1.21", "Ge -4.33 1.70 -1.21", "Ge 3.81 4.57 -1.22", "Si 1.22 -3.83 -1.25", "Ge 1.10 1.83 -1.28", "Si -1.58 4.45 -1.30", "Si -4.45 -3.69 -1.30", "Si 3.95 -1.10 -1.32", "Ge -0.21 -2.40 -2.53", "Si 2.55 0.37 -2.58", "Si -0.27 3.15 -2.77", "Ge -3.01 0.38 -2.78", "Si 1.16 -0.99 -3.93", "Ge -1.65 -3.79 -3.99", "Si 3.88 1.73 -4.02", "Si -1.61 1.77 -4.08", "Ge 1.11 4.50 -4.16", "Ge -4.44 -1.01 -4.16", "Ge -0.22 0.35 -5.36"]}, "run_times": ["r²SCAN relaxation in VASP (160 atoms): 1,441 s on 32 vCPUs (AMD EPYC).", "single points of a free atom or molecule in VASP, in several spin states (r²SCAN) (1 atoms): 32 s on 16 vCPUs (AMD EPYC).", "a leg of a r²SCAN trajectory in VASP, 4 runs (161 atoms): 2,976 to 7,445 s each on 32 vCPUs (AMD EPYC, Intel Xeon).", "r²SCAN relaxation in VASP, after an impact (160 atoms): 6,832 s on 32 vCPUs (Intel Xeon).", "single points in VASP (r²SCAN, r²SCAN+rVV10, PBEsol, RPBE), 3 runs (160 to 161 atoms): 435 to 885 s each on 32 vCPUs (AMD EPYC, Intel Xeon).", "single points of a free atom or molecule in VASP, in several spin states (r²SCAN, r²SCAN+rVV10, PBEsol, RPBE) (1 atoms): 54 s on 16 vCPUs (AMD EPYC).", "single point in VASP (r²SCAN), 2 runs (160 atoms): 994 to 1,085 s each on 32 vCPUs (AMD EPYC, Intel Xeon).", "r²SCAN single point in VASP, with Bader's charges by critic2 (160 atoms): 455 s on 32 vCPUs (AMD EPYC)."]}